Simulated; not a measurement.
{"formula": "MgAlF5", "space_group": "P2_12_12_1", "property": "orbital make-up of the electronic states", "method": {"name": "r²SCAN, with Löwdin's projections of the states", "program": "our DFT code", "known_error": "In our tests on 61 crystals, our DFT code and VASP agreed within 0.05 eV on a centre and 1 point on a share nine times in ten, but another choice of orbitals often changes a share by 10 to 60% of itself, and typically moves a centre by 0.1 eV, or by 0.3 for an early metal's d and 0.7 for a metal's p."}, "notes": ["Our DFT code projects the states on free atoms' orbitals, made orthogonal by Löwdin's method, and our own script averages over energy, so counts and shares are approximate.", "A shell's centre is the mean energy of the middle 80% of its filled states, over all its element's atoms, and its marks are the means around their 10% and 90% points. Its count includes its share of the bonds, so a formally empty shell has one too.", "What a shell has below the lowest energy that is counted, as in the 2s bands of N, O and F, is left out, so its count can be short.", "Energies are from the valence-band top, and states are counted down to −12 eV. A shell may have gaps between its marks, so its centre is a mean and needn't be a level. Weight in a distant band can pull a mark far out, and the centre too.", "The shares of the highest filled and the lowest empty state are means over any states that are degenerate with them. Those within 0.3 eV can differ, since a flatter band nearby can outweigh that state.", "The remaining notes are on the crystal's structure and ground state.", "The gap of a halide in r²SCAN is typically 25 to 35% too narrow, by our tests."], "caution": "Some of these results are doubtful; see the notes after them.", "values": {"filled_shells": {"Al 3p": {"electrons_per_atom": 0.5, "centre_eV": -3.24, "lower_mark_eV": -4.6, "upper_mark_eV": -1.6}, "F 2p": {"electrons_per_atom": 5.7, "centre_eV": -1.86, "lower_mark_eV": -4.0, "upper_mark_eV": -0.3}}, "shares_within_0.3_eV_of_the_valence_band_top_percent": {"F 2p": 99, "the rest": 1}, "shares_within_0.3_eV_of_the_conduction_band_bottom_percent": {"Al 3p": 2, "F 2p": 2, "the rest": 96}, "shares_of_the_highest_filled_state_percent": {"F 2p": 100}, "shares_of_the_lowest_empty_state_percent": {"F 2p": 1, "the rest": 99}}, "structure": {"cell": {"a": 4.617, "b": 5.283, "c": 12.122}, "sites": [["Mg", "4a", 0.2298, 0.1564, 0.3848], ["Al", "4a", 0.2309, 0.8492, 0.6048], ["F", "4a", 0.0483, 0.8337, 0.4562], ["F", "4a", 0.0683, 0.5601, 0.6349], ["F", "4a", 0.0714, 0.5328, 0.8612], ["F", "4a", 0.1011, 0.1205, 0.2338], ["F", "4a", 0.102, 0.8644, 0.0487]], "relaxed_in": "r²SCAN", "starting_structure": "a guess, made by putting other elements into another crystal's structure, and relaxing or resizing it with learned potentials"}, "ground_state": {"method": "r²SCAN", "program": "our DFT code", "energy_above_hull_meV_per_atom": 53, "magnetic_order": "none"}, "notes_on_the_results": {"notes": ["The rest of the states lies in shells that aren't named, such as most elements' outer s, or in no orbital, as between the atoms. At the conduction-band bottom it is so large that the named shells are a poor description. Most metals' empty p shells aren't projected on, so their neighbours' counts and shares take in part of that weight.", "The remaining notes are on the crystal's structure and ground state.", "Another structure of this formula, one built by analogy in space group C2/c, lies 16 meV per atom below the crystal."]}, "run_times": {"this_property": ["Our DFT code, r²SCAN single point with density of states (28 atoms, 90 k-points, 660-point k-mesh for the density of states): 59 s on 16 vCPUs (AMD EPYC)."]}}